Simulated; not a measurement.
{"formula": "Cs2NaPO4", "space_group": "P2_1/m", "property": "orbital make-up of the electronic states", "method": {"name": "r²SCAN, with Löwdin's projections of the states", "program": "our DFT code", "known_error": "In our tests on 61 crystals, our DFT code and VASP agreed within 0.05 eV on a centre and 1 point on a share nine times in ten, but another choice of orbitals often changes a share by 10 to 60% of itself, and typically moves a centre by 0.1 eV, or by 0.3 for an early metal's d and 0.7 for a metal's p."}, "notes": ["Our DFT code projects the states on free atoms' orbitals, made orthogonal by Löwdin's method, and our own script averages over energy, so counts and shares are approximate.", "A shell's centre is the mean energy of the middle 80% of its filled states, over all its element's atoms, and its marks are the means around their 10% and 90% points. Its count includes its share of the bonds, so a formally empty shell has one too.", "What a shell has below the lowest energy that is counted, as in the 2s bands of N, O and F, is left out, so its count can be short.", "Energies are from the valence-band top, and states are counted down to −12 eV, or −17 for Cs 5p. A shell may have gaps between its marks, so its centre is a mean and needn't be a level. Weight in a distant band can pull a mark far out, and the centre too.", "The shares of the highest filled and the lowest empty state are means over any states that are degenerate with them. Those within 0.3 eV can differ, since a flatter band nearby can outweigh that state.", "The empty d shell of Cs isn't projected on, so the other atoms' shares take in part of that weight.", "These states are calculated without spin–orbit coupling, which would split Cs 5p.", "The remaining notes are on the crystal's structure and ground state.", "The gap in r²SCAN is typically 20 to 30% too narrow, by our tests."], "caution": "Some of these results are doubtful; see the notes after them.", "values": {"filled_shells": {"Cs 5p": {"electrons_per_atom": 5.9, "centre_eV": -6.98, "lower_mark_eV": -7.6, "upper_mark_eV": -6.0}, "P 3p": {"electrons_per_atom": 1.1, "centre_eV": -4.26, "lower_mark_eV": -5.1, "upper_mark_eV": -2.8}, "O 2p": {"electrons_per_atom": 5.2, "centre_eV": -1.97, "lower_mark_eV": -5.1, "upper_mark_eV": -0.1}}, "shares_within_0.3_eV_of_the_valence_band_top_percent": {"O 2p": 97, "the rest": 3}, "shares_within_0.3_eV_of_the_conduction_band_bottom_percent": {"O 2p": 1, "the rest": 98}, "shares_of_the_highest_filled_state_percent": {"O 2p": 98, "the rest": 2}, "shares_of_the_lowest_empty_state_percent": {"the rest": 100}}, "structure": {"cell": {"a": 5.916, "b": 6.018, "c": 8.132, "beta": 92.2}, "sites": [["Cs", "2e", 0.1586, 0.25, 0.19], ["Cs", "2e", 0.7021, 0.25, 0.4949], ["Na", "2e", 0.6396, 0.25, 0.9774], ["P", "2e", 0.2108, 0.25, 0.767], ["O", "2e", 0.2021, 0.25, 0.5769], ["O", "2e", 0.9666, 0.25, 0.8305], ["O", "4f", 0.3399, 0.0412, 0.8335]], "relaxed_in": "r²SCAN", "starting_structure": "a guess, made by putting other elements into another crystal's structure, and relaxing or resizing it with learned potentials"}, "ground_state": {"method": "r²SCAN", "program": "our DFT code", "energy_above_hull_meV_per_atom": 0, "magnetic_order": "none"}, "notes_on_the_results": {"notes": ["The highest energy at which Cs 5p holds most of the states is −6.17 eV, and the next band begins 1.60 eV above that.", "The rest of the states lies in shells that aren't named, such as most elements' outer s, or in no orbital, as between the atoms. At the conduction-band bottom it is so large that the named shells are a poor description. Most metals' empty p shells aren't projected on, so their neighbours' counts and shares take in part of that weight."]}, "run_times": {"this_property": ["Our DFT code, r²SCAN single point with density of states (16 atoms, 60 k-points, 630-point k-mesh for the density of states): 18 s on 16 vCPUs (AMD EPYC)."]}}